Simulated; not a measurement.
{"material": "Fd-3m LuIr₂(110) on P6₃mc AlN(11-20)", "family": "metals on semiconductors and insulators", "design": {"substrate": "AlN", "film": "LuIr2", "fit": 1}, "method": "One abrupt interface between two stoichiometric slabs in vacuum, at 0 K, with the film strained to the substrate. Indices are on the axes of each space group's standard setting. Each crystal was relaxed beforehand in r²SCAN+rVV10 in VASP. The learned potential PET-MAD ranked its faces and endings, and with D3 chose the arrangement, and but for magnetic metals and some other magnets set the film's thinning and inner displacements and each slab's far face, which DFT holds as they are. r²SCAN+rVV10 in our DFT code (PAW, 480 eV, dipole correction) relaxed up to 6 Å on each side of the interface, and the same atoms of each slab alone, for up to three pairs of endings. The values are those of the pair with the highest work of separation less the cost of its two cuts, which is the potential's less what the bare slabs gain in DFT. Band edges are those of the unstrained bulk crystals in HSE06, plus any spin–orbit shift from r²SCAN in VASP, lined up by the atoms' potentials in each slab's middle, and followed to the interface along any field there.", "check_against_measurements": {"summary": "The barriers were compared with published measurements on 249 pairs, whatever face was measured and with a pair's two barriers related by its measured gap, and were 0.45 eV off for electrons and 0.53 for holes (root mean square), with the largest misses on wide gaps. Their differences between two substrates under one metal beat predicting none, though for electrons only narrowly without the gaps of over 5 eV, but those between two metals on one substrate didn't: they were 0.44 eV off against 0.38, though 70% of those measured at 0.2 eV or more had the right sign. The works were compared with those of 62 pairs, mostly from liquid drops on ceramics or glass and then raised by 28% (the median by which the solid metals' calculated surface energies exceed their liquids' measured surface tensions), and were 0.76 J/m² too high on average, most of all on nitrides, SiC and diamond, and their differences were worse than predicting none (1.04 against 0.54 J/m²). The dipole is unchecked. Where two metals' barriers were calculated to differ by 0.65 eV or more, the measured difference was typically a third of that, so a ranking of metals is the calculation's, and may not hold in real contacts. The 25 electron barriers that were calculated at 0.6 eV or less, with 1.5 eV or more for holes, were 0.5 eV too low on average. About a fifth of the library was added after this comparison: most of its magnets, ordered alloys and semimetals, every crystal of over 24 atoms, and those with Pr, Nd or a noble gas. Eleven electron barriers with those metals, seven of them Cr's, were then 0.77 eV off, or 0.43 without Cr on BN, which was 2.2 eV too low. Three more were stopped unfinished.", "properties": {"electron barrier": {"bar": "missed, with an error in a change of substrate of 0.63 eV, against a bar of 0.40 and 1.31 for predicting no change", "least_change_taken_as_resolved": "0.65 eV"}, "hole barrier": {"bar": "missed, with an error in a change of substrate of 0.80 eV, against a bar of 0.40 and 1.71 for predicting no change", "least_change_taken_as_resolved": "0.8 eV"}}, "failed": {"a barrier's change between two metals on one substrate": "an error of 0.44 eV, against a bar of 0.40 and 0.38 for predicting no change", "work of separation": "an error in a change of 1.04 J/m², against a bar of 0.45 and 0.54 for predicting no change"}}, "known_limit": "Against measurements of liquid metals on crystals with a gap, this method's works of separation did worse than predicting no change. They are those of ideal, clean faces, and can be many times the measured ones, above all on diamond, SiC and nitrides. Where our DFT code holds a lanthanide's 4f shell in the core, it uses pslibrary's PAW files with an added f projector. That projector was set by agreement with VASP, so a repeat in VASP isn't wholly independent.", "warnings": ["The 4f electrons of Lu are held in the core, as for a trivalent atom, by pslibrary's PAW files with an added f projector that was set by agreement with VASP.", "Nothing tests how far the two crystals would react in time, or whether this interface could be grown. Other faces, endings or oxygen contents can give very different values."], "substrate": {"formula": "AlN", "space_group": "P6_3mc", "lattice_lengths_A": [3.102, 3.102, 4.972], "face": "(11-20)", "cells_in_the_ending": 1, "outer_planes_before_relaxing": "Al₂N₂, Al₂N₂ at 1.6 Å", "on_the_relaxed_bare_face": "each element's outermost atom lies at a depth of 0.0 Å for N and 0.2 Å for Al", "hse06_gap_eV": 5.64, "r2scan_rvv10_gap_without_spin_orbit_coupling_eV": 4.88, "spin_orbit_coupling_included": false, "bare_ionisation_energy_eV": 6.84, "bare_electron_affinity_eV": 1.2}, "film": {"formula": "LuIr2", "space_group": "Fd-3m", "lattice_lengths_A": [7.431, 7.431, 7.431], "face": "(110)", "cells_in_the_ending": 1, "outer_planes_before_relaxing": "Ir, Lu₂Ir₂ at 1.3 Å, Ir₂ at 2.6 Å (the cut goes through a plane of Ir₂, and leaves it partly filled, with Ir)", "on_the_relaxed_bare_face": "each element's outermost atom lies at a depth of 0.0 Å for Ir and 1.0 Å for Lu", "note": "The lattice lengths are the unstrained crystal's, and the bare levels the strained film's.", "bare_work_function_eV": 4.36}, "fit": "2 cells of LuIr₂(110) on 3 of AlN(11-20), with [1-10] along [1-100], in 80.1 Å² and 204 atoms; the film is strained by +2.2% and +0.4% in the plane and −0.8% along its normal", "values": {"electron_barrier_eV": 2.82, "hole_barrier_eV": 2.82, "work_of_separation_J_per_m2": 2.57, "shortest_distance_across_A": 2.15, "interface_dipole_eV": 0.34}, "standard_errors": {"work_of_separation_J_per_m2": 0.01, "electron_barrier_eV": 0.04, "hole_barrier_eV": 0.04, "interface_dipole_eV": 0.09}, "definitions": {"electron_barrier_eV": "The substrate's conduction edge less the Fermi level.", "hole_barrier_eV": "The Fermi level less the substrate's valence edge.", "work_of_separation_J_per_m2": "The energy to part the interface into two relaxed slabs, with the film still strained.", "shortest_distance_across_A": "The shortest distance between an atom of the substrate and one of the film.", "interface_dipole_eV": "How far joining raises the film's levels against the substrate's, from where a common vacuum level puts them.", "standard_errors": "Rough allowances for tied endings, a field in a slab, charge in r²SCAN's bands or a semimetal's gap on the k-mesh. They aren't statistical, and leave out the method's own error."}, "search": ["the learned potential PET-MAD, with D3's dispersion, relaxed 32 placings of 3 pairs of endings, and has a work of separation of 2.70 J/m² for this one", "AlN ends, before relaxing and in one cell of its face, in Al₂N₂, Al₂N₂ at 1.6 Å", "LuIr₂ ends, before relaxing and in one cell of its face, in Ir, Lu₂Ir₂ at 1.3 Å, Ir₂ at 2.6 Å (the cut goes through a plane of Ir₂, and leaves it partly filled, with Ir)"], "other_endings": ["in the same DFT with LuIr₂ ending in Ir₂, Lu₂Ir₂ at 1.3 Å, Ir₂ at 2.6 Å, which ranks 0.09 J/m² behind: electron barrier 2.91 eV, hole barrier 2.74 eV, dipole +0.52 eV and work of separation 2.55 J/m², with a bare work function of 4.63 eV for LuIr₂ and Ir–N nearest across (its joined cell's furthest atom, of Lu, moved 0.66 Å)", "in the same DFT with LuIr₂ ending in Lu₂Ir₂, Ir₂ at 1.3 Å, Lu₂Ir₂ at 2.6 Å, which ranks 0.21 J/m² behind: electron barrier 2.74 eV, hole barrier 2.90 eV, dipole −0.10 eV and work of separation 2.42 J/m², with a bare work function of 3.84 eV for LuIr₂ and Ir–N nearest across (its joined cell's furthest atom, of Lu, moved 0.69 Å)", "another pair of endings ties with the first, in this ranking or in the potential's alone, so its values could have come first"], "bonding": "shortest distance across 2.15 Å (Ir–N, the film's atom first); contacts within 1.17 times their covalent radii and 0.7 Å of both atoms' shortest: Ir–N 5.0 per nm² at 2.15–2.26 Å, Lu–N 5.0 per nm² at 2.29–2.48 Å, Ir–Al 10.0 per nm² at 2.46–2.68 Å, Lu–Al 2.5 per nm² at 2.91 Å", "structure": {"cell_A": [[0.0, 5.372, 0.0], [-14.915, 0.0, 0.0], [0.0, 0.0, 44.8]], "symbols": "Al Al N N Al Al N N Al Al N N Al Al N N Al Al N N Al Al N N Al Al N N Al Al N N Al Al N N Al Al N N Al Al N N Al Al N N Al Al N N Al Al N N Al Al N N Al Al N N Al Al N N Al Al N N Al Al N N Al Al N N Al Al N N Al Al N N Al Al N N Al Al N N Al Al N N Al Al N N Al Al N N Al Al N N Al Al N N Al Al N N Al Al N N Al Al N N Al Al N N Al Al N N Al Al N N Al Al N N Ir Lu Lu Ir Ir Ir Ir Lu Lu Ir Ir Ir Ir Lu Lu Ir Ir Ir Ir Lu Lu Ir Ir Ir Ir Lu Lu Ir Ir Ir Ir Lu Lu Ir Ir Ir Ir Lu Lu Ir Ir Ir Ir Lu Lu Ir Ir Ir Ir Lu Lu Ir Ir Ir Ir Lu Lu Ir Ir Ir", "substrate_atoms": 144, "positions_from_the_learned_potential_A": [[-5.07, 0.73, 7.18], [-7.56, 4.64, 7.18], [-6.84, 0.9, 7.01], [-9.32, 4.48, 7.01], [-4.97, 3.57, 8.5], [-7.46, 1.8, 8.5], [-6.87, 3.58, 8.53], [-9.35, 1.79, 8.53], [-4.98, 0.89, 10.11], [-7.47, 4.48, 10.11], [-6.88, 0.91, 10.09], [-9.37, 4.47, 10.09], [-4.98, 3.58, 11.64], [-7.47, 1.79, 11.64], [-6.88, 3.58, 11.64], [-9.36, 1.79, 11.64], [-4.98, 0.9, 13.19], [-7.47, 4.48, 13.19], [-6.88, 0.9, 13.19], [-9.36, 4.48, 13.19], [-4.98, 3.58, 14.74], [-7.47, 1.79, 14.74], [-6.88, 3.58, 14.74], [-9.36, 1.79, 14.74], [-4.98, 0.9, 16.29], [-7.47, 4.48, 16.29], [-6.88, 0.9, 16.29], [-9.36, 4.48, 16.29], [-4.98, 3.58, 17.84], [-7.47, 1.79, 17.84], [-6.88, 3.58, 17.84], [-9.36, 1.79, 17.84], [-4.98, 0.9, 19.39], [-7.47, 4.47, 19.38], [-6.87, 0.88, 19.37], [-9.36, 4.46, 19.41], [-4.98, 3.58, 20.94], [-7.48, 1.78, 20.87], [-6.88, 3.57, 20.94], [-9.37, 1.75, 20.95], [-4.97, 0.89, 22.48], [-7.48, 4.45, 22.5], [-6.85, 0.85, 22.38], [-9.36, 4.41, 22.56], [-4.98, 3.6, 24.03], [-7.48, 1.73, 23.85], [-6.9, 3.51, 24.05], [-9.33, 1.68, 24.04], [-0.1, 0.73, 7.18], [-2.59, 4.64, 7.18], [-1.86, 0.9, 7.01], [-4.35, 4.48, 7.01], [-14.91, 3.57, 8.5], [-2.48, 1.8, 8.5], [-1.89, 3.58, 8.53], [-4.38, 1.79, 8.53], [-0.01, 0.89, 10.11], [-2.49, 4.48, 10.11], [-1.91, 0.91, 10.09], [-4.39, 4.47, 10.09], [-0.01, 3.58, 11.64], [-2.49, 1.79, 11.64], [-1.9, 3.58, 11.64], [-4.39, 1.79, 11.64], [-0.01, 0.9, 13.19], [-2.49, 4.48, 13.19], [-1.91, 0.9, 13.19], [-4.39, 4.48, 13.19], [-0.01, 3.58, 14.74], [-2.49, 1.79, 14.74], [-1.91, 3.58, 14.74], [-4.39, 1.79, 14.74], [-0.01, 0.9, 16.29], [-2.49, 4.48, 16.29], [-1.91, 0.9, 16.29], [-4.39, 4.48, 16.29], [-0.01, 3.58, 17.84], [-2.49, 1.79, 17.84], [-1.91, 3.58, 17.84], [-4.39, 1.79, 17.84], [-0.01, 0.9, 19.39], [-2.5, 4.49, 19.38], [-1.9, 0.91, 19.41], [-4.39, 4.48, 19.4], [-0.02, 3.59, 20.87], [-2.5, 1.82, 20.95], [-1.91, 3.62, 20.95], [-4.38, 1.8, 20.94], [-0.02, 0.92, 22.5], [-2.5, 4.54, 22.5], [-1.9, 0.96, 22.56], [-4.38, 4.49, 22.5], [-0.03, 3.64, 23.86], [-2.53, 1.98, 24.04], [-1.87, 3.7, 24.04], [-4.36, 1.87, 23.95], [-10.05, 0.73, 7.18], [-12.53, 4.64, 7.18], [-11.81, 0.9, 7.01], [-14.29, 4.48, 7.01], [-9.94, 3.57, 8.5], [-12.43, 1.8, 8.5], [-11.84, 3.58, 8.53], [-14.32, 1.79, 8.53], [-9.95, 0.89, 10.11], [-12.44, 4.48, 10.11], [-11.85, 0.91, 10.09], [-14.34, 4.47, 10.09], [-9.95, 3.58, 11.64], [-12.44, 1.79, 11.64], [-11.85, 3.58, 11.64], [-14.33, 1.79, 11.64], [-9.95, 0.9, 13.19], [-12.44, 4.48, 13.19], [-11.85, 0.9, 13.19], [-14.34, 4.48, 13.19], [-9.95, 3.58, 14.74], [-12.44, 1.79, 14.74], [-11.85, 3.58, 14.74], [-14.34, 1.79, 14.74], [-9.95, 0.9, 16.29], [-12.44, 4.48, 16.29], [-11.85, 0.9, 16.29], [-14.34, 4.48, 16.29], [-9.95, 3.58, 17.84], [-12.44, 1.79, 17.84], [-11.85, 3.58, 17.84], [-14.34, 1.79, 17.84], [-9.96, 0.88, 19.38], [-12.43, 4.48, 19.38], [-11.85, 0.89, 19.4], [-14.33, 4.49, 19.37], [-9.95, 3.55, 20.95], [-12.44, 1.79, 20.94], [-11.84, 3.58, 20.94], [-14.34, 1.81, 20.95], [-9.96, 0.83, 22.5], [-12.43, 4.49, 22.48], [-11.84, 0.89, 22.49], [-14.31, 4.52, 22.38], [-9.99, 3.39, 24.04], [-12.44, 1.77, 24.03], [-11.82, 3.51, 23.95], [-14.36, 1.86, 24.05], [-6.31, 5.36, 37.79], [-8.92, 5.36, 36.66], [-6.88, 2.68, 36.79], [-4.27, 4.03, 36.5], [-4.26, 1.32, 36.51], [-9.77, 2.68, 35.6], [-6.1, 0.0, 35.28], [-5.18, 2.68, 34.06], [-3.32, 5.37, 34.06], [-8.01, 1.35, 34.08], [-8.01, 4.02, 34.08], [-6.18, 5.37, 32.74], [-9.87, 2.68, 32.83], [-8.93, 5.37, 31.49], [-7.08, 2.68, 31.49], [-4.27, 4.03, 31.49], [-4.28, 1.34, 31.49], [-9.85, 2.72, 30.17], [-6.13, 0.03, 30.19], [-5.16, 2.69, 28.96], [-3.29, 5.35, 28.89], [-8.04, 1.4, 28.85], [-8.0, 4.13, 28.91], [-5.98, 0.23, 27.69], [-9.89, 2.89, 27.47], [-9.24, 0.44, 25.97], [-7.07, 2.89, 26.47], [-4.34, 3.93, 26.51], [-4.24, 1.22, 25.97], [-6.52, 5.32, 25.24], [-13.76, 5.36, 37.79], [-1.46, 5.36, 36.66], [-14.34, 2.68, 36.79], [-11.73, 4.03, 36.5], [-11.72, 1.32, 36.51], [-2.31, 2.68, 35.6], [-13.56, 0.0, 35.28], [-12.64, 2.68, 34.06], [-10.77, 5.37, 34.06], [-0.55, 1.35, 34.08], [-0.55, 4.02, 34.08], [-13.63, 5.37, 32.74], [-2.41, 2.68, 32.83], [-1.47, 5.37, 31.49], [-14.54, 2.68, 31.49], [-11.73, 4.03, 31.49], [-11.73, 1.34, 31.49], [-2.39, 2.64, 30.17], [-13.59, 5.34, 30.19], [-12.61, 2.68, 28.96], [-10.74, 0.02, 28.88], [-0.55, 1.23, 28.91], [-0.58, 3.97, 28.85], [-13.43, 5.13, 27.7], [-2.44, 2.47, 27.47], [-1.78, 4.93, 25.97], [-14.53, 2.48, 26.47], [-11.7, 4.14, 25.97], [-11.81, 1.43, 26.51], [-13.98, 0.05, 25.25]], "relaxed_positions_A": [[-5.07, 0.73, 7.18], [-7.56, 4.64, 7.18], [-6.84, 0.9, 7.01], [-9.32, 4.48, 7.01], [-4.97, 3.57, 8.5], [-7.46, 1.8, 8.5], [-6.87, 3.58, 8.53], [-9.35, 1.79, 8.53], [-4.98, 0.89, 10.11], [-7.47, 4.48, 10.11], [-6.88, 0.91, 10.09], [-9.37, 4.47, 10.09], [-4.98, 3.58, 11.64], [-7.47, 1.79, 11.64], [-6.88, 3.58, 11.64], [-9.36, 1.79, 11.64], [-4.98, 0.9, 13.19], [-7.47, 4.48, 13.19], [-6.88, 0.9, 13.19], [-9.36, 4.48, 13.19], [-4.98, 3.58, 14.74], [-7.47, 1.79, 14.74], [-6.88, 3.58, 14.74], [-9.36, 1.79, 14.74], [-4.98, 0.9, 16.29], [-7.47, 4.48, 16.29], [-6.88, 0.9, 16.29], [-9.36, 4.48, 16.29], [-4.98, 3.58, 17.84], [-7.47, 1.79, 17.84], [-6.88, 3.58, 17.84], [-9.36, 1.79, 17.84], [-4.97, 0.9, 19.4], [-7.46, 4.47, 19.4], [-6.87, 0.89, 19.37], [-9.36, 4.46, 19.41], [-4.98, 3.57, 20.95], [-7.47, 1.78, 20.89], [-6.88, 3.56, 20.95], [-9.37, 1.75, 20.96], [-4.97, 0.88, 22.5], [-7.47, 4.44, 22.52], [-6.85, 0.84, 22.37], [-9.35, 4.41, 22.56], [-4.97, 3.59, 24.06], [-7.47, 1.71, 23.88], [-6.88, 3.5, 24.07], [-9.31, 1.67, 24.07], [-0.1, 0.73, 7.18], [-2.59, 4.64, 7.18], [-1.86, 0.9, 7.01], [-4.35, 4.48, 7.01], [-14.91, 3.57, 8.5], [-2.48, 1.8, 8.5], [-1.89, 3.58, 8.53], [-4.38, 1.79, 8.53], [-0.01, 0.89, 10.11], [-2.49, 4.48, 10.11], [-1.91, 0.91, 10.09], [-4.39, 4.47, 10.09], [-0.01, 3.58, 11.64], [-2.49, 1.79, 11.64], [-1.9, 3.58, 11.64], [-4.39, 1.79, 11.64], [-0.01, 0.9, 13.19], [-2.49, 4.48, 13.19], [-1.91, 0.9, 13.19], [-4.39, 4.48, 13.19], [-0.01, 3.58, 14.74], [-2.49, 1.79, 14.74], [-1.91, 3.58, 14.74], [-4.39, 1.79, 14.74], [-0.01, 0.9, 16.29], [-2.49, 4.48, 16.29], [-1.91, 0.9, 16.29], [-4.39, 4.48, 16.29], [-0.01, 3.58, 17.84], [-2.49, 1.79, 17.84], [-1.91, 3.58, 17.84], [-4.39, 1.79, 17.84], [-0.01, 0.9, 19.4], [-2.5, 4.49, 19.4], [-1.9, 0.91, 19.41], [-4.39, 4.47, 19.4], [-0.02, 3.59, 20.89], [-2.49, 1.82, 20.97], [-1.91, 3.62, 20.96], [-4.38, 1.79, 20.95], [-0.01, 0.93, 22.52], [-2.49, 4.54, 22.53], [-1.89, 0.96, 22.56], [-4.38, 4.48, 22.51], [-0.01, 3.67, 23.88], [-2.51, 1.97, 24.07], [-1.86, 3.7, 24.07], [-4.34, 1.85, 23.96], [-10.05, 0.73, 7.18], [-12.53, 4.64, 7.18], [-11.81, 0.9, 7.01], [-14.29, 4.48, 7.01], [-9.94, 3.57, 8.5], [-12.43, 1.8, 8.5], [-11.84, 3.58, 8.53], [-14.32, 1.79, 8.53], [-9.95, 0.89, 10.11], [-12.44, 4.48, 10.11], [-11.85, 0.91, 10.09], [-14.34, 4.47, 10.09], [-9.95, 3.58, 11.64], [-12.44, 1.79, 11.64], [-11.85, 3.58, 11.64], [-14.33, 1.79, 11.64], [-9.95, 0.9, 13.19], [-12.44, 4.48, 13.19], [-11.85, 0.9, 13.19], [-14.34, 4.48, 13.19], [-9.95, 3.58, 14.74], [-12.44, 1.79, 14.74], [-11.85, 3.58, 14.74], [-14.34, 1.79, 14.74], [-9.95, 0.9, 16.29], [-12.44, 4.48, 16.29], [-11.85, 0.9, 16.29], [-14.34, 4.48, 16.29], [-9.95, 3.58, 17.84], [-12.44, 1.79, 17.84], [-11.85, 3.58, 17.84], [-14.34, 1.79, 17.84], [-9.96, 0.88, 19.4], [-12.43, 4.48, 19.4], [-11.85, 0.9, 19.4], [-14.33, 4.49, 19.37], [-9.95, 3.55, 20.97], [-12.43, 1.8, 20.95], [-11.84, 3.58, 20.95], [-14.34, 1.81, 20.95], [-9.95, 0.83, 22.53], [-12.43, 4.49, 22.5], [-11.84, 0.9, 22.51], [-14.31, 4.53, 22.37], [-9.97, 3.4, 24.07], [-12.43, 1.78, 24.06], [-11.8, 3.52, 23.96], [-14.34, 1.87, 24.07], [-6.17, 5.36, 37.83], [-8.79, 5.37, 36.7], [-6.74, 2.68, 36.83], [-4.14, 4.03, 36.54], [-4.13, 1.32, 36.55], [-9.63, 2.68, 35.64], [-5.97, 0.01, 35.32], [-5.04, 2.68, 34.1], [-3.18, 5.37, 34.1], [-7.87, 1.35, 34.12], [-7.87, 4.02, 34.12], [-6.04, 5.37, 32.78], [-9.74, 2.68, 32.87], [-8.79, 5.37, 31.53], [-6.95, 2.69, 31.53], [-4.14, 4.03, 31.53], [-4.14, 1.34, 31.53], [-9.72, 2.72, 30.22], [-6.02, 0.07, 30.24], [-5.04, 2.68, 29.0], [-3.17, 5.36, 28.94], [-7.92, 1.4, 28.86], [-7.88, 4.12, 28.93], [-5.87, 0.16, 27.76], [-9.85, 2.86, 27.56], [-9.16, 0.45, 26.01], [-6.96, 2.91, 26.48], [-4.27, 3.95, 26.49], [-4.19, 1.27, 26.03], [-6.44, 5.35, 25.29], [-13.63, 5.36, 37.83], [-1.33, 5.37, 36.7], [-14.2, 2.68, 36.83], [-11.59, 4.03, 36.54], [-11.58, 1.32, 36.55], [-2.18, 2.68, 35.64], [-13.43, 0.01, 35.32], [-12.5, 2.68, 34.1], [-10.64, 5.37, 34.1], [-0.42, 1.35, 34.12], [-0.41, 4.02, 34.12], [-13.5, 5.37, 32.78], [-2.28, 2.68, 32.87], [-1.33, 5.37, 31.53], [-14.4, 2.69, 31.53], [-11.6, 4.03, 31.53], [-11.6, 1.34, 31.53], [-2.27, 2.65, 30.22], [-13.48, 5.31, 30.24], [-12.5, 2.69, 29.0], [-10.63, 0.01, 28.94], [-0.43, 1.25, 28.93], [-0.47, 3.98, 28.86], [-13.33, 5.21, 27.76], [-2.39, 2.51, 27.56], [-1.7, 4.92, 26.01], [-14.42, 2.46, 26.48], [-11.65, 4.1, 26.03], [-11.73, 1.42, 26.5], [-13.9, 0.03, 25.29]], "largest_force_eV_per_A": 0.043}, "run_times": ["structure search with the learned potential PET-MAD and D3 (204 atoms): 776 s on 16 vCPUs (AMD EPYC).", "r²SCAN+rVV10 potentials and edges of a bulk crystal in our DFT code (4 atoms): 4 s on 16 vCPUs (AMD EPYC).", "HSE06 band edges of a bulk crystal in our DFT code (4 atoms): 8 s on 16 vCPUs (Intel Xeon).", "r²SCAN+rVV10 relaxation of a slab in our DFT code, 10 runs (60 to 204 atoms): 256 to 12,814 s each on 16 vCPUs (AMD EPYC, Intel Xeon).", "r²SCAN+rVV10 single point of a slab in our DFT code, 6 runs (60 to 204 atoms): 111 to 3,109 s each on 16 vCPUs (AMD EPYC, Intel Xeon).", "r²SCAN+rVV10 relaxation of a slab in our DFT code (144 atoms): 245 s on 16 vCPUs (Intel Xeon).", "r²SCAN+rVV10 single point of a slab in our DFT code (144 atoms): 47 s on 16 vCPUs (AMD EPYC)."]}